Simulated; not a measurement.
{"material": "C2/m Al₂O₃(100) on F-43m ZnTe(110)", "family": "junctions of semiconductors and insulators", "design": {"substrate": "ZnTe", "film": "Al2O3 C2/m", "fit": 1}, "method": "One abrupt interface between two stoichiometric slabs in vacuum, at 0 K, with the film strained to the substrate. Indices are on the axes of each space group's standard setting. Each crystal was relaxed beforehand in r²SCAN+rVV10 in VASP. The learned potential PET-MAD ranked its faces and endings, and with D3 chose the arrangement, and but for magnetic metals and some other magnets set the film's thinning and inner displacements and each slab's far face, which DFT holds as they are. r²SCAN+rVV10 in our DFT code (PAW, 480 eV, dipole correction) relaxed up to 6 Å on each side of the interface, and the same atoms of each slab alone, for up to three pairs of endings. The values are those of the pair with the highest work of separation less the cost of its two cuts, which is the potential's less what the bare slabs gain in DFT. Band edges are those of the unstrained bulk crystals in HSE06, plus any spin–orbit shift from r²SCAN in VASP, lined up by the atoms' potentials in each slab's middle, and followed to the interface along any field there.", "check_against_measurements": {"summary": "The valence offsets were compared with published measurements on 103 pairs, whatever face was measured, and the conduction offsets on 40, many of them derived from measured gaps. They were 0.91 and 0.93 eV off (root mean square). Half of the valence offsets were within 0.38 eV, but 19 missed by over 1 eV, and the worst by 3.9 eV. Sorted afterwards, those with a face that is said to be made neutral by a partly filled plane, or with a warning of a field, did no better than predicting no change, and those with a gap of over 6 eV were about 1.2 eV off. The work and the dipole are unchecked. About a fifth of the library was added after this comparison: most of its magnets, ordered alloys and semimetals, every crystal of over 24 atoms, and those with Pr, Nd or a noble gas.", "properties": {"valence offset": {"bar": "missed, with a mean error in a change of 0.92 eV, against a bar of 0.35 and 1.76 for predicting no change", "least_change_taken_as_resolved": "0.95 eV"}, "conduction offset": {"bar": "missed, with a mean error in a change of 0.70 eV, against a bar of 0.35 and 1.42 for predicting no change", "least_change_taken_as_resolved": "0.95 eV"}}}, "known_limit": "Our DFT code often warns that a k-mesh, which is shifted off Γ, lacks the crystal's symmetry. For 107 bulk crystals with that warning, the HSE06 gaps were within 0.1 eV of VASP's. Its effect on the slabs is untested.", "warnings": ["Nothing tests how far the two crystals would react in time, or whether this interface could be grown. Other faces, endings or oxygen contents can give very different values."], "substrate": {"formula": "ZnTe", "space_group": "F-43m", "lattice_lengths_A": [6.085, 6.085, 6.085], "face": "(110)", "cells_in_the_ending": 1, "outer_planes_before_relaxing": "ZnTe, ZnTe at 2.2 Å", "on_the_relaxed_bare_face": "each element's outermost atom lies at a depth of 0.0 Å for Te and 0.7 Å for Zn", "hse06_gap_eV": 2.03, "r2scan_rvv10_gap_without_spin_orbit_coupling_eV": 1.83, "spin_orbit_coupling_included": true, "bare_ionisation_energy_eV": 5.37, "bare_electron_affinity_eV": 3.34}, "film": {"formula": "Al2O3", "space_group": "C2/m", "lattice_lengths_A": [11.754, 2.903, 5.61], "face": "(100)", "cells_in_the_ending": 1, "outer_planes_before_relaxing": "AlO₂, Al at 0.9 Å, O₂ at 2.0 Å", "on_the_relaxed_bare_face": "each element's outermost atom lies at a depth of 0.0 Å for O and 0.3 Å for Al", "note": "The lattice lengths are the unstrained crystal's, and the bare levels the strained film's.", "hse06_gap_eV": 6.64, "r2scan_rvv10_gap_without_spin_orbit_coupling_eV": 5.57, "spin_orbit_coupling_included": false, "bare_ionisation_energy_eV": 7.99, "bare_electron_affinity_eV": 1.35}, "fit": "5 cells of Al₂O₃(100) on 3 of ZnTe(110), with [011] along [001], in 78.6 Å² and 254 atoms; the film is strained by +0.6% and −4.1% in the plane and +2.0% along its normal", "values": {"valence_offset_eV": -2.52, "conduction_offset_eV": 2.08, "work_of_separation_J_per_m2": 0.21, "shortest_distance_across_A": 3.23, "interface_dipole_eV": 0.1, "alignment": "straddling (type I), with the lower conduction edge in ZnTe and the higher valence edge in ZnTe"}, "standard_errors": {}, "definitions": {"valence_offset_eV": "The film's valence edge less the substrate's.", "conduction_offset_eV": "The film's conduction edge less the substrate's.", "work_of_separation_J_per_m2": "The energy to part the interface into two relaxed slabs, with the film still strained.", "shortest_distance_across_A": "The shortest distance between an atom of the substrate and one of the film.", "interface_dipole_eV": "How far joining raises the film's levels against the substrate's, from where a common vacuum level puts them."}, "search": ["the learned potential PET-MAD, with D3's dispersion, relaxed 32 placings, and has a work of separation of 0.21 J/m² for this one", "ZnTe ends, before relaxing and in one cell of its face, in ZnTe, ZnTe at 2.2 Å", "Al₂O₃ ends, before relaxing and in one cell of its face, in AlO₂, Al at 0.9 Å, O₂ at 2.0 Å"], "other_endings": [], "bonding": "shortest distance across 3.23 Å (O–Te, the film's atom first); contacts within 1.17 times their covalent radii and 0.7 Å of both atoms' shortest: none", "structure": {"cell_A": [[0.0, 6.085, 0.0], [-12.909, 0.0, 0.0], [0.0, 0.0, 56.0]], "symbols": "Zn Te Zn Te Zn Te Zn Te Zn Te Zn Te Zn Te Zn Te Zn Te Zn Te Zn Te Zn Te Zn Te Zn Te Zn Te Zn Te Zn Te Zn Te Zn Te Zn Te Zn Te Zn Te Zn Te Zn Te Zn Te Zn Te Zn Te O O Al Al O O Al Al O O O O Al Al O O Al Al O O O O Al Al O O Al Al O O O O Al Al O O Al Al O O O O Al Al O O Al Al O O O O Al Al O O Al Al O O O O Al Al O O Al Al O O O O Al Al O O Al Al O O O O Al Al O O Al Al O O O O Al Al O O Al Al O O O O Al Al O O Al Al O O O O Al Al O O Al Al O O O O Al Al O O Al Al O O O O Al Al O O Al Al O O O O Al Al O O Al Al O O O O Al Al O O Al Al O O O O Al Al O O Al Al O O O O Al Al O O Al Al O O O O Al Al O O Al Al O O O O Al Al O O Al Al O O", "substrate_atoms": 54, "positions_from_the_learned_potential_A": [[-8.61, 5.62, 7.67], [-6.46, 4.4, 6.94], [-6.46, 3.06, 9.2], [-8.61, 1.53, 9.31], [-8.61, 6.07, 11.46], [-6.45, 4.55, 11.41], [-6.45, 3.04, 13.58], [-8.61, 1.52, 13.58], [-8.61, 0.0, 15.73], [-6.45, 4.56, 15.73], [-6.45, 3.04, 17.88], [-8.61, 1.52, 17.88], [-8.6, 6.08, 20.02], [-6.45, 4.55, 20.04], [-6.45, 3.09, 22.27], [-8.6, 1.55, 22.15], [-8.59, 5.68, 23.84], [-6.45, 4.45, 24.5], [-4.31, 5.62, 7.67], [-2.15, 4.4, 6.94], [-2.15, 3.06, 9.2], [-4.31, 1.53, 9.31], [-4.3, 6.07, 11.46], [-2.15, 4.55, 11.41], [-2.15, 3.04, 13.58], [-4.3, 1.52, 13.58], [-4.3, 0.0, 15.73], [-2.15, 4.56, 15.73], [-2.15, 3.04, 17.88], [-4.3, 1.52, 17.88], [-4.31, 6.08, 20.02], [-2.15, 4.56, 20.02], [-2.15, 3.06, 22.2], [-4.31, 1.54, 22.15], [-4.29, 5.63, 23.8], [-2.15, 4.38, 24.45], [-0.01, 5.62, 7.67], [-10.76, 4.4, 6.94], [-10.76, 3.06, 9.2], [-0.0, 1.53, 9.31], [-12.91, 6.07, 11.46], [-10.76, 4.55, 11.41], [-10.76, 3.04, 13.58], [0.0, 1.52, 13.58], [0.0, 0.0, 15.73], [-10.76, 4.56, 15.73], [-10.76, 3.04, 17.88], [0.0, 1.52, 17.88], [-12.9, 6.07, 20.02], [-10.75, 4.54, 20.05], [-10.75, 3.06, 22.27], [-12.9, 1.53, 22.15], [-0.01, 5.64, 23.82], [-10.74, 4.45, 24.5], [-2.95, 0.11, 49.06], [-1.45, 2.81, 49.03], [-12.53, 3.29, 48.8], [-2.2, 1.45, 48.17], [-0.92, 0.82, 47.13], [-12.53, 3.32, 46.97], [-0.92, 3.89, 45.98], [-0.87, 0.91, 45.23], [-1.65, 2.56, 45.15], [-2.78, 0.33, 45.03], [-0.95, 0.77, 43.27], [-4.67, 5.83, 43.12], [-2.86, 0.18, 43.09], [-0.23, 2.06, 42.27], [-1.54, 2.63, 41.27], [-2.81, 0.31, 41.22], [-1.54, 5.75, 40.22], [-1.49, 2.75, 39.39], [-12.59, 3.2, 39.37], [-3.41, 2.17, 39.22], [-1.58, 2.61, 37.45], [-2.72, 0.37, 37.3], [-0.92, 0.81, 37.28], [-0.87, 3.91, 36.45], [-12.5, 3.26, 35.45], [-0.87, 0.94, 35.4], [-2.17, 1.51, 34.4], [-2.12, 4.6, 33.58], [-2.9, 0.17, 33.55], [-1.46, 2.8, 33.4], [-12.54, 3.23, 31.63], [-3.34, 2.22, 31.52], [-1.54, 2.65, 31.45], [-1.49, 5.75, 30.7], [-2.8, 0.25, 29.7], [-1.5, 2.72, 29.55], [-2.8, 3.32, 28.52], [-2.79, 0.27, 27.89], [-3.54, 1.97, 27.64], [-4.63, 5.88, 27.61], [-5.53, 1.32, 49.06], [-4.03, 4.02, 49.03], [-2.2, 4.5, 48.8], [-4.78, 2.66, 48.17], [-3.5, 2.04, 47.13], [-2.2, 4.53, 46.97], [-3.5, 5.11, 45.98], [-3.45, 2.13, 45.23], [-4.23, 3.78, 45.15], [-5.36, 1.55, 45.03], [-3.53, 1.98, 43.27], [-7.25, 0.96, 43.12], [-5.45, 1.4, 43.09], [-2.82, 3.28, 42.27], [-4.12, 3.85, 41.27], [-5.39, 1.53, 41.22], [-4.12, 0.88, 40.22], [-4.07, 3.97, 39.39], [-2.27, 4.41, 39.37], [-5.99, 3.39, 39.22], [-4.17, 3.83, 37.45], [-5.3, 1.59, 37.3], [-3.5, 2.03, 37.28], [-3.45, 5.12, 36.45], [-2.18, 4.48, 35.45], [-3.45, 2.15, 35.4], [-4.76, 2.72, 34.4], [-4.71, 5.82, 33.58], [-5.48, 1.39, 33.55], [-4.04, 4.02, 33.4], [-2.22, 4.45, 31.64], [-5.93, 3.43, 31.51], [-4.12, 3.87, 31.45], [-4.07, 0.88, 30.7], [-5.38, 1.45, 29.7], [-4.08, 3.95, 29.55], [-5.37, 4.54, 28.52], [-5.38, 1.48, 27.88], [-6.11, 3.18, 27.66], [-7.21, 1.01, 27.59], [-8.11, 2.54, 49.06], [-6.62, 5.24, 49.03], [-4.78, 5.72, 48.8], [-7.36, 3.88, 48.17], [-6.08, 3.26, 47.13], [-4.78, 5.75, 46.97], [-6.09, 0.24, 45.98], [-6.03, 3.34, 45.23], [-6.81, 4.99, 45.15], [-7.94, 2.76, 45.03], [-6.11, 3.2, 43.27], [-9.83, 2.18, 43.12], [-8.03, 2.62, 43.09], [-5.4, 4.49, 42.27], [-6.71, 5.07, 41.27], [-7.98, 2.74, 41.22], [-6.7, 2.09, 40.22], [-6.65, 5.19, 39.39], [-4.85, 5.63, 39.37], [-8.57, 4.61, 39.22], [-6.75, 5.05, 37.45], [-7.89, 2.8, 37.3], [-6.08, 3.25, 37.28], [-6.03, 0.25, 36.45], [-4.76, 5.69, 35.45], [-6.03, 3.37, 35.4], [-7.34, 3.94, 34.4], [-7.29, 0.95, 33.58], [-8.06, 2.61, 33.55], [-6.62, 5.23, 33.4], [-4.8, 5.66, 31.64], [-8.51, 4.65, 31.51], [-6.71, 5.09, 31.44], [-6.66, 2.1, 30.69], [-7.96, 2.67, 29.69], [-6.66, 5.18, 29.54], [-7.96, 5.76, 28.5], [-7.96, 2.7, 27.87], [-8.69, 4.4, 27.62], [-9.79, 2.22, 27.6], [-10.69, 3.76, 49.06], [-9.2, 0.37, 49.03], [-7.36, 0.85, 48.8], [-9.94, 5.1, 48.17], [-8.66, 4.47, 47.13], [-7.36, 0.88, 46.97], [-8.67, 1.46, 45.98], [-8.61, 4.56, 45.23], [-9.4, 0.13, 45.15], [-10.52, 3.98, 45.03], [-8.69, 4.42, 43.27], [-12.41, 3.39, 43.12], [-10.61, 3.83, 43.09], [-7.98, 5.71, 42.27], [-9.29, 0.2, 41.27], [-10.56, 3.96, 41.22], [-9.28, 3.31, 40.22], [-9.24, 0.32, 39.39], [-7.43, 0.76, 39.37], [-11.15, 5.82, 39.22], [-9.33, 0.18, 37.45], [-10.47, 4.02, 37.3], [-8.66, 4.46, 37.28], [-8.61, 1.47, 36.45], [-7.34, 0.82, 35.45], [-8.61, 4.59, 35.4], [-9.92, 5.16, 34.4], [-9.87, 2.16, 33.58], [-10.65, 3.82, 33.55], [-9.2, 0.37, 33.4], [-7.38, 0.8, 31.64], [-11.09, 5.87, 31.51], [-9.29, 0.22, 31.44], [-9.24, 3.32, 30.67], [-10.54, 3.89, 29.67], [-9.24, 0.3, 29.54], [-10.54, 0.9, 28.51], [-10.54, 3.92, 27.82], [-11.29, 5.63, 27.65], [-12.39, 3.45, 27.61], [-0.37, 4.98, 49.06], [-11.78, 1.59, 49.03], [-9.94, 2.07, 48.8], [-12.53, 0.23, 48.17], [-11.24, 5.69, 47.13], [-9.94, 2.1, 46.97], [-11.25, 2.68, 45.98], [-11.2, 5.78, 45.23], [-11.98, 1.34, 45.15], [-0.19, 5.2, 45.03], [-11.28, 5.64, 43.27], [-2.09, 4.61, 43.12], [-0.28, 5.05, 43.09], [-10.56, 0.84, 42.27], [-11.87, 1.41, 41.27], [-0.23, 5.18, 41.22], [-11.87, 4.53, 40.22], [-11.82, 1.54, 39.39], [-10.01, 1.98, 39.37], [-0.82, 0.95, 39.22], [-11.91, 1.4, 37.45], [-0.14, 5.24, 37.3], [-11.24, 5.68, 37.28], [-11.2, 2.69, 36.45], [-9.92, 2.04, 35.45], [-11.19, 5.8, 35.4], [-12.5, 0.29, 34.4], [-12.45, 3.38, 33.58], [-0.32, 5.04, 33.55], [-11.79, 1.58, 33.4], [-9.96, 2.02, 31.63], [-0.76, 1.0, 31.52], [-11.87, 1.44, 31.44], [-11.81, 4.53, 30.68], [-0.21, 5.12, 29.7], [-11.83, 1.52, 29.54], [-0.22, 2.11, 28.51], [-0.22, 5.14, 27.89], [-0.96, 0.75, 27.63], [-2.05, 4.67, 27.66]], "relaxed_positions_A": [[-8.61, 5.62, 7.67], [-6.46, 4.4, 6.94], [-6.46, 3.06, 9.2], [-8.61, 1.53, 9.31], [-8.61, 6.07, 11.46], [-6.45, 4.55, 11.41], [-6.45, 3.04, 13.58], [-8.61, 1.52, 13.58], [-8.61, 0.0, 15.73], [-6.45, 4.56, 15.73], [-6.45, 3.04, 17.88], [-8.61, 1.52, 17.88], [-8.6, 6.08, 20.01], [-6.45, 4.55, 20.04], [-6.45, 3.09, 22.26], [-8.6, 1.55, 22.15], [-8.59, 5.68, 23.83], [-6.45, 4.43, 24.5], [-4.31, 5.62, 7.67], [-2.15, 4.4, 6.94], [-2.15, 3.06, 9.2], [-4.31, 1.53, 9.31], [-4.3, 6.07, 11.46], [-2.15, 4.55, 11.41], [-2.15, 3.04, 13.58], [-4.3, 1.52, 13.58], [-4.3, 0.0, 15.73], [-2.15, 4.56, 15.73], [-2.15, 3.04, 17.88], [-4.3, 1.52, 17.88], [-4.31, 6.08, 20.01], [-2.15, 4.56, 20.03], [-2.15, 3.07, 22.21], [-4.3, 1.54, 22.16], [-4.29, 5.63, 23.8], [-2.15, 4.38, 24.47], [-0.01, 5.62, 7.67], [-10.76, 4.4, 6.94], [-10.76, 3.06, 9.2], [-0.0, 1.53, 9.31], [-12.91, 6.07, 11.46], [-10.76, 4.55, 11.41], [-10.76, 3.04, 13.58], [0.0, 1.52, 13.58], [0.0, 0.0, 15.73], [-10.76, 4.56, 15.73], [-10.76, 3.04, 17.88], [0.0, 1.52, 17.88], [-12.9, 6.07, 20.01], [-10.75, 4.54, 20.06], [-10.75, 3.06, 22.27], [-12.9, 1.53, 22.15], [-0.01, 5.65, 23.81], [-10.74, 4.44, 24.5], [-2.95, 0.11, 49.07], [-1.45, 2.81, 49.04], [-12.53, 3.28, 48.81], [-2.2, 1.45, 48.18], [-0.92, 0.82, 47.14], [-12.53, 3.32, 46.99], [-0.92, 3.89, 46.0], [-0.87, 0.91, 45.25], [-1.65, 2.56, 45.17], [-2.78, 0.33, 45.05], [-0.95, 0.77, 43.29], [-4.67, 5.83, 43.14], [-2.87, 0.18, 43.11], [-0.23, 2.06, 42.29], [-1.54, 2.63, 41.28], [-2.81, 0.31, 41.24], [-1.54, 5.74, 40.23], [-1.49, 2.75, 39.41], [-12.59, 3.19, 39.38], [-3.41, 2.17, 39.23], [-1.58, 2.61, 37.47], [-2.72, 0.37, 37.32], [-0.92, 0.81, 37.29], [-0.87, 3.9, 36.47], [-12.5, 3.26, 35.46], [-0.87, 0.93, 35.42], [-2.18, 1.5, 34.41], [-2.13, 4.6, 33.59], [-2.9, 0.17, 33.56], [-1.46, 2.8, 33.42], [-12.54, 3.23, 31.64], [-3.34, 2.22, 31.52], [-1.54, 2.65, 31.45], [-1.49, 5.75, 30.7], [-2.8, 0.25, 29.71], [-1.5, 2.72, 29.56], [-2.8, 3.32, 28.53], [-2.79, 0.28, 27.89], [-3.54, 1.97, 27.65], [-4.63, 5.88, 27.62], [-5.53, 1.32, 49.07], [-4.04, 4.02, 49.04], [-2.2, 4.5, 48.81], [-4.78, 2.66, 48.18], [-3.5, 2.04, 47.14], [-2.2, 4.53, 46.99], [-3.5, 5.11, 46.0], [-3.45, 2.12, 45.25], [-4.23, 3.78, 45.17], [-5.36, 1.54, 45.05], [-3.53, 1.98, 43.29], [-7.25, 0.96, 43.14], [-5.45, 1.4, 43.11], [-2.82, 3.28, 42.29], [-4.12, 3.85, 41.28], [-5.4, 1.52, 41.24], [-4.12, 0.88, 40.23], [-4.07, 3.97, 39.41], [-2.27, 4.41, 39.38], [-5.99, 3.39, 39.23], [-4.17, 3.83, 37.47], [-5.31, 1.59, 37.32], [-3.5, 2.03, 37.29], [-3.45, 5.12, 36.47], [-2.18, 4.47, 35.46], [-3.45, 2.15, 35.42], [-4.76, 2.72, 34.41], [-4.71, 5.81, 33.59], [-5.48, 1.39, 33.56], [-4.04, 4.01, 33.42], [-2.22, 4.45, 31.65], [-5.93, 3.43, 31.51], [-4.13, 3.87, 31.45], [-4.07, 0.88, 30.7], [-5.38, 1.45, 29.71], [-4.08, 3.95, 29.56], [-5.38, 4.55, 28.52], [-5.38, 1.49, 27.88], [-6.11, 3.18, 27.68], [-7.21, 1.01, 27.61], [-8.11, 2.54, 49.07], [-6.62, 5.24, 49.04], [-4.78, 5.72, 48.81], [-7.36, 3.88, 48.18], [-6.08, 3.26, 47.14], [-4.78, 5.75, 46.99], [-6.09, 0.24, 46.0], [-6.03, 3.34, 45.25], [-6.81, 4.99, 45.17], [-7.94, 2.76, 45.05], [-6.11, 3.2, 43.29], [-9.83, 2.17, 43.14], [-8.03, 2.62, 43.11], [-5.4, 4.49, 42.29], [-6.71, 5.06, 41.28], [-7.98, 2.74, 41.24], [-6.7, 2.09, 40.23], [-6.65, 5.19, 39.41], [-4.85, 5.63, 39.38], [-8.57, 4.6, 39.23], [-6.75, 5.04, 37.47], [-7.89, 2.8, 37.32], [-6.08, 3.24, 37.29], [-6.03, 0.25, 36.47], [-4.76, 5.69, 35.46], [-6.03, 3.37, 35.42], [-7.34, 3.94, 34.41], [-7.29, 0.95, 33.59], [-8.07, 2.61, 33.56], [-6.62, 5.23, 33.42], [-4.8, 5.66, 31.65], [-8.51, 4.65, 31.51], [-6.71, 5.09, 31.45], [-6.66, 2.1, 30.69], [-7.96, 2.67, 29.69], [-6.66, 5.18, 29.55], [-7.96, 5.76, 28.51], [-7.96, 2.71, 27.87], [-8.69, 4.41, 27.64], [-9.79, 2.22, 27.61], [-10.7, 3.76, 49.07], [-9.2, 0.37, 49.04], [-7.36, 0.85, 48.81], [-9.95, 5.1, 48.18], [-8.66, 4.47, 47.14], [-7.36, 0.88, 46.99], [-8.67, 1.46, 46.0], [-8.62, 4.56, 45.25], [-9.4, 0.12, 45.17], [-10.52, 3.98, 45.05], [-8.7, 4.42, 43.29], [-12.42, 3.39, 43.14], [-10.61, 3.83, 43.11], [-7.98, 5.71, 42.29], [-9.29, 0.2, 41.28], [-10.56, 3.96, 41.24], [-9.29, 3.31, 40.23], [-9.24, 0.32, 39.41], [-7.43, 0.76, 39.38], [-11.15, 5.82, 39.23], [-9.33, 0.18, 37.47], [-10.47, 4.02, 37.32], [-8.66, 4.46, 37.29], [-8.61, 1.47, 36.47], [-7.34, 0.82, 35.46], [-8.61, 4.59, 35.42], [-9.92, 5.16, 34.41], [-9.87, 2.16, 33.59], [-10.65, 3.82, 33.56], [-9.21, 0.36, 33.42], [-7.38, 0.8, 31.64], [-11.09, 5.87, 31.51], [-9.29, 0.22, 31.44], [-9.24, 3.32, 30.67], [-10.54, 3.89, 29.67], [-9.24, 0.3, 29.55], [-10.54, 0.9, 28.52], [-10.54, 3.92, 27.82], [-11.29, 5.63, 27.67], [-12.39, 3.45, 27.62], [-0.37, 4.97, 49.07], [-11.78, 1.59, 49.04], [-9.95, 2.07, 48.81], [-12.53, 0.23, 48.18], [-11.24, 5.69, 47.14], [-9.94, 2.1, 46.99], [-11.25, 2.68, 46.0], [-11.2, 5.77, 45.25], [-11.98, 1.34, 45.17], [-0.19, 5.2, 45.05], [-11.28, 5.63, 43.29], [-2.09, 4.61, 43.14], [-0.28, 5.05, 43.11], [-10.56, 0.84, 42.29], [-11.87, 1.41, 41.28], [-0.23, 5.17, 41.24], [-11.87, 4.53, 40.23], [-11.82, 1.53, 39.41], [-10.01, 1.98, 39.38], [-0.82, 0.95, 39.23], [-11.91, 1.39, 37.47], [-0.14, 5.24, 37.32], [-11.25, 5.68, 37.29], [-11.2, 2.69, 36.47], [-9.92, 2.04, 35.46], [-11.19, 5.8, 35.42], [-12.5, 0.29, 34.41], [-12.45, 3.38, 33.59], [-0.32, 5.04, 33.56], [-11.79, 1.58, 33.42], [-9.96, 2.02, 31.64], [-0.76, 1.0, 31.52], [-11.87, 1.43, 31.45], [-11.81, 4.53, 30.68], [-0.22, 5.11, 29.71], [-11.83, 1.52, 29.55], [-0.22, 2.11, 28.51], [-0.21, 5.14, 27.89], [-0.96, 0.75, 27.64], [-2.05, 4.67, 27.68]], "largest_force_eV_per_A": 0.079}, "run_times": ["structure search with the learned potential PET-MAD and D3 (254 atoms): 743 s on 16 vCPUs (AMD EPYC).", "r²SCAN+rVV10 potentials and edges of a bulk crystal in our DFT code, 2 runs (2 to 10 atoms): 4 to 5 s each on 16 vCPUs (AMD EPYC, Intel Xeon).", "HSE06 band edges of a bulk crystal in our DFT code, 2 runs (2 to 10 atoms): 26 to 27 s each on 16 vCPUs (Intel Xeon).", "r²SCAN+rVV10 relaxation of a slab in our DFT code, 3 runs (54 to 254 atoms): 46 to 712 s each on 16 vCPUs (AMD EPYC).", "r²SCAN+rVV10 single point of a slab in our DFT code, 3 runs (54 to 254 atoms): 52 to 309 s each on 16 vCPUs (AMD EPYC, Intel Xeon)."]}